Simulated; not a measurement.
{"material": "amorphous Si₃₉Mg₃₇Sr₂₄ oxynitride with 21% N", "family": "silicate, aluminate and oxynitride glasses", "design": {"Al": 0, "Mg": 37, "Sr": 24, "La": 0, "Y": 0, "Sc": 0, "Ta": 0, "Ti": 0, "nitrogen": 21}, "nominal_atomic_percent": {"Si": 17.27, "Mg": 16.39, "Sr": 10.63, "O": 44.01, "N": 11.7}, "method": "One small cell of this glass, which a learned potential quenched from the melt. r²SCAN in the DFT code relaxed the atoms without spin, in a cell whose volume the potential had set, and HSE06 was run on the result. A gap lies between a cell's highest filled and lowest empty levels at Γ, so tail and defect states count. The formation energy is from the elements' crystals and O₂ and N₂ molecules, with no correction. The quench is many orders of magnitude faster than any real melt's, and the glass has no hydrogen or pores, so a deposited film may be denser or lighter. This composition may crystallise, unmix or lose nitrogen when it is really melted.", "check_against_measurements": "None of these values has been checked against measurements.", "atoms_in_the_cell": {"Mg": 13, "N": 8, "O": 35, "Si": 13, "Sr": 8}, "shows_crystalline_order": false, "formation_energy_ev_per_atom": -2.656, "r2scan_gap_ev": 3.151, "hse06_gap_ev": 4.023, "relaxation": {"converged": true, "steps": 13, "energy_change_ev": -0.181, "largest_force_left_ev_per_angstrom": 0.055}, "structure_from_the_learned_potential": {"cubic_cell_side_angstrom": 10.085, "positions_angstrom": {"Mg": [[4.707, 0.369, 9.249], [2.656, 1.853, 7.619], [5.412, 8.323, 1.982], [3.579, 8.871, 4.239], [2.146, 7.784, 1.955], [9.291, 1.235, 5.462], [4.35, 5.551, 2.045], [4.292, 4.574, 7.91], [9.272, 2.217, 1.018], [8.748, 9.626, 9.346], [2.716, 6.225, 4.343], [1.747, 10.047, 0.201], [8.988, 4.947, 1.714]], "N": [[0.829, 4.841, 4.688], [3.964, 6.581, 8.372], [6.766, 8.183, 3.809], [5.984, 0.376, 2.5], [6.079, 6.575, 6.731], [4.994, 0.092, 4.914], [6.104, 1.689, 10.074], [8.709, 6.254, 3.234]], "O": [[9.678, 7.057, 5.75], [4.97, 3.671, 1.629], [0.536, 2.001, 6.763], [9.659, 2.578, 9.18], [2.481, 9.758, 2.85], [0.283, 8.146, 0.784], [0.517, 0.071, 8.734], [2.784, 0.164, 6.39], [3.446, 7.418, 5.778], [7.838, 4.436, 6.41], [4.784, 1.382, 7.415], [8.318, 0.4, 0.938], [0.796, 1.115, 1.602], [6.31, 5.387, 4.261], [2.922, 8.417, 0.113], [1.268, 6.841, 8.793], [0.516, 3.822, 2.105], [4.957, 8.924, 7.378], [3.852, 7.373, 2.939], [7.68, 3.535, 1.198], [5.237, 4.013, 6.199], [2.068, 2.337, 3.631], [8.518, 0.69, 7.53], [2.968, 1.199, 9.492], [0.333, 0.418, 4.172], [6.144, 9.12, 0.178], [2.556, 3.752, 8.09], [9.231, 5.757, 10.057], [2.839, 5.921, 0.711], [6.26, 6.44, 1.848], [3.005, 4.598, 3.239], [1.117, 7.286, 3.629], [7.695, 0.413, 4.781], [8.869, 7.857, 8.648], [5.846, 4.221, 9.299]], "Si": [[9.916, 1.415, 8.099], [4.408, 0.133, 6.457], [6.394, 9.85, 4.009], [10.028, 6.283, 4.338], [6.651, 0.447, 0.976], [9.949, 7.128, 9.663], [6.439, 5.124, 5.924], [4.585, 7.307, 7.0], [1.491, 3.928, 3.435], [7.039, 6.577, 3.343], [2.824, 6.926, 9.516], [1.435, 0.893, 3.095], [6.156, 3.287, 0.565]], "Sr": [[2.46, 3.35, 0.404], [4.725, 2.703, 3.916], [7.706, 8.393, 6.353], [6.832, 2.57, 7.711], [9.191, 8.913, 2.811], [6.732, 6.493, 9.4], [0.27, 4.577, 7.241], [1.251, 8.494, 6.823]]}}, "structure_relaxed_by_dft": {"cubic_cell_side_angstrom": 10.085, "positions_angstrom": {"Mg": [[4.868, 0.326, 9.232], [2.746, 1.742, 7.77], [5.471, 8.348, 2.051], [3.459, 8.948, 4.185], [2.155, 7.76, 1.919], [9.117, 1.629, 5.065], [4.437, 5.555, 2.091], [4.25, 4.495, 7.912], [9.245, 2.206, 0.889], [8.896, 9.491, 9.513], [2.789, 6.269, 4.34], [1.828, 10.054, 0.118], [8.973, 4.919, 1.788]], "N": [[0.855, 4.831, 4.743], [3.927, 6.516, 8.32], [6.852, 8.233, 3.85], [6.018, 0.437, 2.553], [6.113, 6.598, 6.75], [4.919, 0.055, 4.901], [6.194, 1.678, 0.0], [8.718, 6.228, 3.299]], "O": [[9.763, 7.171, 5.704], [5.011, 3.659, 1.652], [0.081, 1.957, 6.617], [9.52, 2.573, 9.049], [2.255, 9.774, 2.83], [0.198, 8.175, 0.714], [0.595, 0.156, 8.645], [2.752, 0.169, 6.44], [3.457, 7.452, 5.773], [7.82, 4.418, 6.343], [4.804, 1.362, 7.404], [8.373, 0.369, 1.029], [0.962, 1.33, 1.317], [6.261, 5.434, 4.279], [2.841, 8.348, 0.066], [1.253, 6.66, 8.867], [0.582, 3.93, 2.124], [4.907, 8.922, 7.422], [3.863, 7.457, 2.918], [7.705, 3.51, 1.258], [5.21, 4.039, 6.208], [2.134, 2.368, 3.529], [8.314, 0.475, 7.881], [3.162, 1.13, 9.569], [0.031, 0.825, 3.722], [6.178, 9.113, 0.274], [2.522, 3.629, 8.113], [9.159, 5.727, 0.049], [2.948, 5.864, 0.727], [6.298, 6.477, 1.893], [3.059, 4.653, 3.276], [1.154, 7.215, 3.564], [7.576, 0.53, 4.943], [8.922, 7.775, 8.61], [5.862, 4.201, 9.319]], "Si": [[9.705, 1.33, 8.03], [4.384, 0.124, 6.459], [6.382, 9.884, 4.066], [10.065, 6.279, 4.354], [6.709, 0.459, 1.029], [9.929, 7.036, 9.676], [6.416, 5.135, 5.927], [4.601, 7.306, 6.996], [1.55, 3.982, 3.446], [7.062, 6.603, 3.394], [2.84, 6.837, 9.527], [1.365, 1.047, 2.87], [6.194, 3.265, 0.585]], "Sr": [[2.581, 3.277, 0.482], [4.759, 2.64, 3.901], [7.757, 8.448, 6.426], [6.874, 2.549, 7.708], [9.22, 8.847, 2.855], [6.733, 6.477, 9.418], [0.278, 4.439, 7.264], [1.334, 8.401, 6.993]]}}, "run_times": ["a learned potential's quench at 7 K/ps in LAMMPS, 4 melts to a run, 4 runs (395 to 404 atoms): 3,523 to 4,162 s each on 4 vCPUs (AMD EPYC).", "a learned potential's quench of 6 small cells in LAMMPS (81 atoms): 258 s on 4 vCPUs (AMD EPYC).", "r²SCAN relaxation, 6 runs (77 to 83 atoms): 19 to 67 s each on 16 vCPUs (AMD EPYC, Intel Xeon).", "r²SCAN single point, 6 runs (77 to 83 atoms): 6 to 13 s each on 16 vCPUs (AMD EPYC, Intel Xeon).", "HSE06 single point, 6 runs (77 to 83 atoms): 12 to 24 s each on 16 vCPUs (AMD EPYC)."]}